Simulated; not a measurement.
{"series": "Pairs of Si on a site of B with a defect on a site of As in zinc-blende BAs, at the charge 0", "what_changes": "the partner", "about": "These values are gathered from the members' own records, and the series may have further members that aren't given here. A pair of members is compared in the methods that have both. The methods disagree on it if two put it in opposite orders, each by more than any stated margin, and it's otherwise too close to tell if one is within that margin. Signs are counted likewise. A percentage is null where the mean size is within the margin. Agreement between methods doesn't show that they're right.", "quantities": [{"quantity": "the relaxation volume, in Å³", "methods_and_checks": ["Plane-wave PAW DFT, from supercells' stresses, with each method on its own lattice. Against measurements, and as a share of their mean size, HSE06 missed the volumes of 12 dopants in Si, Ge, GaAs and diamond by 20% on average, the pressure shifts of 16 levels in Si, Ge, GaAs and InP by 19%, and the traceless dipoles of 6 defects in Si and diamond by 26%, with every clear sign right. Most of those levels' shifts are largely the band's own. No other host was checked, and so no oxide or nitride."], "members": [{"member": "C on a site of As", "HSE06": -4.9, "DD-r²SCAN": -4.7, "r²SCAN": -4.7}, {"member": "Si on a site of As", "HSE06": 11.5, "DD-r²SCAN": 11.6, "r²SCAN": 11.6}], "agreement": {"margin": 0.7, "all methods": {"on_each_member's_sign": {"agree": 2, "disagree": 0}, "on_each_pair's_order": {"agree": 1, "disagree": 0}}, "DD-r²SCAN against HSE06": {"on_each_member's_sign": {"agree": 2, "disagree": 0}, "on_each_pair's_order": {"agree": 1, "disagree": 0}, "mean_difference": 0.15, "mean_absolute_difference_as_percent_of_the_mean_size": 1.8, "mean_absolute_difference_in_changes_between_members_as_percent_of_their_mean_size": 0.6}, "r²SCAN against HSE06": {"on_each_member's_sign": {"agree": 2, "disagree": 0}, "on_each_pair's_order": {"agree": 1, "disagree": 0}, "mean_difference": 0.15, "mean_absolute_difference_as_percent_of_the_mean_size": 1.8, "mean_absolute_difference_in_changes_between_members_as_percent_of_their_mean_size": 0.6}}}]}